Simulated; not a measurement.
{"material": "P6₃/mmc Ti(0001) on Cmcm InPO₄(011)", "family": "metals on semiconductors and insulators", "design": {"substrate": "InPO4", "film": "Ti", "fit": 1}, "method": "One abrupt interface between two stoichiometric slabs in vacuum, at 0 K, with the film strained to the substrate. Indices are on the axes of each space group's standard setting. Each crystal was relaxed beforehand in r²SCAN+rVV10 in VASP. The learned potential PET-MAD ranked its faces and endings, and with D3 chose the arrangement, and but for magnetic metals and some other magnets set the film's thinning and inner displacements and each slab's far face, which DFT holds as they are. r²SCAN+rVV10 in our DFT code (PAW, 480 eV, dipole correction) relaxed up to 6 Å on each side of the interface, and the same atoms of each slab alone, for up to three pairs of endings. The values are those of the pair with the highest work of separation less the cost of its two cuts, which is the potential's less what the bare slabs gain in DFT. Band edges are those of the unstrained bulk crystals in HSE06, plus any spin–orbit shift from r²SCAN in VASP, lined up by the atoms' potentials in each slab's middle, and followed to the interface along any field there.", "check_against_measurements": {"summary": "The barriers were compared with published measurements on 249 pairs, whatever face was measured and with a pair's two barriers related by its measured gap, and were 0.45 eV off for electrons and 0.53 for holes (root mean square), with the largest misses on wide gaps. Their differences between two substrates under one metal beat predicting none, though for electrons only narrowly without the gaps of over 5 eV, but those between two metals on one substrate didn't: they were 0.44 eV off against 0.38, though 70% of those measured at 0.2 eV or more had the right sign. The works were compared with those of 62 pairs, mostly from liquid drops on ceramics or glass and then raised by 28% (the median by which the solid metals' calculated surface energies exceed their liquids' measured surface tensions), and were 0.76 J/m² too high on average, most of all on nitrides, SiC and diamond, and their differences were worse than predicting none (1.04 against 0.54 J/m²). The dipole is unchecked. Where two metals' barriers were calculated to differ by 0.65 eV or more, the measured difference was typically a third of that, so a ranking of metals is the calculation's, and may not hold in real contacts. The 25 electron barriers that were calculated at 0.6 eV or less, with 1.5 eV or more for holes, were 0.5 eV too low on average. About a fifth of the library was added after this comparison: most of its magnets, ordered alloys and semimetals, every crystal of over 24 atoms, and those with Pr, Nd or a noble gas. Eleven electron barriers with those metals, seven of them Cr's, were then 0.77 eV off, or 0.43 without Cr on BN, which was 2.2 eV too low. Three more were stopped unfinished.", "properties": {"electron barrier": {"bar": "missed, with an error in a change of substrate of 0.63 eV, against a bar of 0.40 and 1.31 for predicting no change", "least_change_taken_as_resolved": "0.65 eV"}, "hole barrier": {"bar": "missed, with an error in a change of substrate of 0.80 eV, against a bar of 0.40 and 1.71 for predicting no change", "least_change_taken_as_resolved": "0.8 eV"}}, "failed": {"a barrier's change between two metals on one substrate": "an error of 0.44 eV, against a bar of 0.40 and 0.38 for predicting no change", "work of separation": "an error in a change of 1.04 J/m², against a bar of 0.45 and 0.54 for predicting no change"}}, "known_limit": "Against measurements of liquid metals on crystals with a gap, this method's works of separation did worse than predicting no change. They are those of ideal, clean faces, and can be many times the measured ones, above all on diamond, SiC and nitrides.", "warnings": ["Nothing tests how far the two crystals would react in time, or whether this interface could be grown. Other faces, endings or oxygen contents can give very different values."], "caution": "Some of these results are doubtful; see the notes after them.", "substrate": {"formula": "InPO4", "space_group": "Cmcm", "lattice_lengths_A": [5.329, 7.944, 6.783], "face": "(011)", "cells_in_the_ending": 1, "outer_planes_before_relaxing": "O₄, P at 0.6 Å, In₂ at 1.1 Å, P at 1.7 Å", "on_the_relaxed_bare_face": "each element's outermost atom lies at a depth of 0.0 Å for O, 0.6 Å for P and 1.0 Å for In", "hse06_gap_eV": 4.53, "r2scan_rvv10_gap_without_spin_orbit_coupling_eV": 3.34, "spin_orbit_coupling_included": true, "bare_ionisation_energy_eV": 9.03, "bare_electron_affinity_eV": 4.5}, "film": {"formula": "Ti", "space_group": "P6_3/mmc", "lattice_lengths_A": [2.93, 2.93, 4.638], "face": "(0001)", "cells_in_the_ending": 1, "outer_planes_before_relaxing": "Ti, Ti at 2.3 Å", "note": "The lattice lengths are the unstrained crystal's, and the bare levels the strained film's.", "bare_work_function_eV": 4.68}, "fit": "15 cells of Ti(0001) on 2 of InPO₄(011), with [25-70] along [01-1], in 111.3 Å² and 243 atoms; the film is strained by +2.1% and −2.2% in the plane and −0.1% along its normal", "values": {"electron_barrier_eV": 0.57, "hole_barrier_eV": 3.95, "work_of_separation_J_per_m2": 3.45, "shortest_distance_across_A": 2.03, "interface_dipole_eV": -0.39}, "standard_errors": {}, "definitions": {"electron_barrier_eV": "The substrate's conduction edge less the Fermi level.", "hole_barrier_eV": "The Fermi level less the substrate's valence edge.", "work_of_separation_J_per_m2": "The energy to part the interface into two relaxed slabs, with the film still strained.", "shortest_distance_across_A": "The shortest distance between an atom of the substrate and one of the film.", "interface_dipole_eV": "How far joining raises the film's levels against the substrate's, from where a common vacuum level puts them."}, "search": ["the learned potential PET-MAD, with D3's dispersion, relaxed 32 placings, and has a work of separation of 3.50 J/m² for this one", "InPO₄ ends, before relaxing and in one cell of its face, in O₄, P at 0.6 Å, In₂ at 1.1 Å, P at 1.7 Å", "Ti ends, before relaxing and in one cell of its face, in Ti, Ti at 2.3 Å"], "other_endings": [], "bonding": "shortest distance across 2.03 Å (Ti–O, the film's atom first); contacts within 1.17 times their covalent radii and 0.7 Å of both atoms' shortest: Ti–O 18.9 per nm² at 2.03–2.61 Å, Ti–In 3.6 per nm² at 2.61–2.89 Å, Ti–P 3.6 per nm² at 2.67–2.79 Å", "structure": {"cell_A": [[0.0, 10.446, 0.0], [-10.658, 0.0, 0.0], [0.0, 0.0, 43.2]], "symbols": "O O O O P In In P O O O O O O O O P In In P O O O O O O O O P In In P O O O O O O O O P In In P O O O O O O O O P In In P O O O O O O O O P In In P O O O O O O O O P In In P O O O O O O O O P In In P O O O O O O O O P In In P O O O O O O O O P In In P O O O O O O O O P In In P O O O O O O O O P In In P O O O O O O O O P In In P O O O O O O O O P In In P O O O O Ti Ti Ti Ti Ti Ti Ti Ti Ti Ti Ti Ti Ti Ti Ti Ti Ti Ti Ti Ti Ti Ti Ti Ti Ti Ti Ti Ti Ti Ti Ti Ti Ti Ti Ti Ti Ti Ti Ti Ti Ti Ti Ti Ti Ti Ti Ti Ti Ti Ti Ti Ti Ti Ti Ti Ti Ti Ti Ti Ti Ti Ti Ti Ti Ti Ti Ti Ti Ti Ti Ti Ti Ti Ti Ti", "substrate_atoms": 168, "positions_from_the_learned_potential_A": [[-4.07, 1.24, 7.49], [-1.26, 1.23, 7.49], [-5.32, 9.51, 7.55], [-5.33, 4.18, 7.33], [-5.33, 0.57, 8.04], [-2.66, 2.31, 8.55], [-5.33, 7.88, 8.71], [-5.33, 4.44, 8.77], [-5.33, 0.65, 9.57], [-5.33, 5.96, 9.2], [-1.29, 3.84, 9.5], [-4.03, 3.84, 9.5], [-1.4, 8.65, 10.11], [-3.93, 8.66, 10.11], [-2.67, 6.53, 10.16], [-2.67, 1.14, 10.27], [-2.66, 7.94, 10.69], [-5.33, 9.95, 11.25], [-2.66, 4.65, 11.07], [-2.66, 1.43, 11.75], [-2.67, 8.18, 12.18], [-2.67, 2.89, 12.15], [-3.93, 0.75, 12.37], [-1.4, 0.75, 12.37], [-4.05, 5.57, 12.61], [-1.28, 5.57, 12.61], [-5.33, 3.45, 12.76], [-5.33, 8.59, 12.83], [-5.33, 4.89, 13.23], [-2.66, 6.86, 13.77], [-5.33, 1.64, 13.77], [-5.33, 8.83, 14.32], [-5.33, 5.13, 14.72], [-5.33, 10.27, 14.79], [-1.27, 8.14, 14.91], [-4.06, 8.14, 14.91], [-1.39, 2.56, 15.22], [-3.94, 2.56, 15.22], [-2.66, 0.43, 15.34], [-2.66, 5.57, 15.41], [-2.66, 1.87, 15.81], [-5.33, 3.84, 16.35], [-2.66, 9.06, 16.35], [-2.66, 5.81, 16.9], [-2.66, 2.11, 17.3], [-2.66, 7.25, 17.37], [-3.94, 5.12, 17.49], [-1.39, 5.12, 17.49], [-4.06, 9.98, 17.8], [-1.27, 9.98, 17.8], [-5.33, 7.86, 17.92], [-5.33, 2.55, 17.99], [-5.33, 9.29, 18.39], [-2.66, 0.82, 18.93], [-5.33, 6.04, 18.93], [-5.33, 2.79, 19.48], [-5.32, 9.53, 19.89], [-5.34, 4.22, 19.97], [-1.26, 2.08, 20.1], [-4.06, 2.09, 20.1], [-1.43, 6.9, 20.53], [-3.99, 6.87, 20.59], [-2.67, 4.75, 20.63], [-2.65, 9.98, 20.57], [-2.69, 6.19, 21.13], [-5.42, 8.29, 21.54], [-2.63, 2.92, 21.53], [-2.8, 10.1, 22.06], [-2.63, 6.32, 22.65], [-2.59, 1.11, 22.61], [-4.1, 9.54, 22.59], [-1.59, 9.36, 22.76], [-3.94, 3.75, 23.14], [-1.12, 3.68, 23.16], [-5.29, 1.65, 23.23], [-5.39, 7.14, 23.4], [-5.28, 3.11, 23.57], [-2.44, 5.05, 24.32], [-6.79, 0.52, 24.23], [-4.86, 7.56, 24.73], [-5.47, 3.31, 25.14], [-5.75, 8.64, 25.5], [-0.85, 7.81, 25.56], [-3.43, 8.03, 24.86], [-9.4, 1.24, 7.49], [-6.59, 1.23, 7.49], [-10.65, 9.51, 7.55], [-0.0, 4.18, 7.33], [-10.66, 0.57, 8.04], [-7.99, 2.31, 8.55], [-10.65, 7.88, 8.71], [-10.66, 4.44, 8.77], [-0.0, 0.65, 9.57], [-0.0, 5.96, 9.2], [-6.62, 3.84, 9.5], [-9.36, 3.84, 9.5], [-6.73, 8.65, 10.11], [-9.26, 8.66, 10.11], [-8.0, 6.53, 10.16], [-8.0, 1.14, 10.27], [-7.99, 7.94, 10.69], [-10.66, 9.95, 11.25], [-7.99, 4.65, 11.07], [-7.99, 1.43, 11.75], [-7.99, 8.18, 12.18], [-8.0, 2.89, 12.15], [-9.26, 0.75, 12.37], [-6.73, 0.75, 12.37], [-9.38, 5.57, 12.61], [-6.61, 5.57, 12.61], [-0.0, 3.45, 12.76], [0.0, 8.59, 12.83], [0.0, 4.89, 13.23], [-7.99, 6.86, 13.77], [0.0, 1.64, 13.77], [0.0, 8.83, 14.32], [0.0, 5.13, 14.72], [0.0, 10.27, 14.79], [-6.6, 8.14, 14.91], [-9.39, 8.14, 14.91], [-6.72, 2.56, 15.22], [-9.27, 2.56, 15.22], [-7.99, 0.43, 15.34], [-7.99, 5.57, 15.41], [-7.99, 1.87, 15.81], [0.0, 3.84, 16.35], [-7.99, 9.06, 16.35], [-7.99, 5.81, 16.9], [-7.99, 2.11, 17.3], [-7.99, 7.25, 17.37], [-9.27, 5.12, 17.49], [-6.72, 5.12, 17.49], [-9.39, 9.98, 17.8], [-6.6, 9.98, 17.8], [0.0, 7.86, 17.92], [0.0, 2.55, 17.99], [0.0, 9.29, 18.39], [-7.99, 0.82, 18.93], [0.0, 6.04, 18.93], [0.0, 2.79, 19.48], [-0.02, 9.54, 19.88], [-0.01, 4.22, 19.98], [-6.6, 2.08, 20.09], [-9.39, 2.09, 20.09], [-6.74, 6.96, 20.43], [-9.32, 6.95, 20.46], [-8.02, 4.83, 20.52], [-8.01, 9.89, 20.48], [-8.03, 6.27, 20.99], [-0.13, 8.3, 21.53], [-7.98, 3.0, 21.44], [-8.15, 10.07, 21.96], [-8.01, 6.46, 22.5], [-7.99, 1.11, 22.43], [-9.42, 9.5, 22.55], [-6.92, 9.41, 22.68], [-9.24, 3.71, 23.13], [-6.47, 3.83, 22.89], [-10.51, 1.53, 23.44], [-10.52, 7.09, 23.32], [-10.49, 3.01, 23.69], [-7.64, 5.25, 24.12], [-1.39, 0.35, 24.49], [-10.26, 7.32, 24.75], [-10.44, 3.18, 25.29], [-9.13, 8.25, 25.31], [-5.0, 6.3, 25.7], [-9.94, 5.96, 25.5], [-8.43, 6.91, 35.87], [-7.17, 8.09, 33.7], [-8.46, 6.92, 31.35], [-7.42, 8.19, 29.11], [-8.48, 6.86, 26.84], [-5.59, 7.61, 35.87], [-4.33, 8.78, 33.7], [-5.62, 7.61, 31.35], [-4.21, 8.85, 29.0], [-5.77, 7.48, 27.26], [-2.75, 8.31, 35.87], [-1.49, 9.48, 33.7], [-2.77, 8.31, 31.35], [-1.44, 9.39, 29.1], [-2.58, 8.38, 26.63], [-9.14, 4.13, 35.87], [-7.88, 5.3, 33.7], [-9.17, 4.13, 31.35], [-7.78, 5.34, 28.97], [-9.16, 4.21, 26.65], [-6.3, 4.83, 35.87], [-5.04, 6.0, 33.7], [-6.33, 4.83, 31.35], [-5.02, 5.84, 29.22], [-6.35, 4.79, 26.59], [-3.46, 5.52, 35.87], [-2.2, 6.7, 33.7], [-3.48, 5.53, 31.35], [-2.33, 6.72, 29.07], [-3.56, 5.44, 26.97], [-0.62, 6.22, 35.87], [-10.02, 7.39, 33.7], [-0.64, 6.22, 31.35], [-10.05, 7.39, 29.03], [-0.79, 6.19, 26.96], [-9.85, 1.34, 35.87], [-8.6, 2.52, 33.7], [-9.88, 1.35, 31.35], [-8.5, 2.58, 28.88], [-9.78, 1.49, 26.56], [-7.01, 2.04, 35.87], [-5.75, 3.21, 33.7], [-7.04, 2.04, 31.35], [-5.66, 3.22, 28.93], [-6.89, 1.93, 26.73], [-4.17, 2.74, 35.87], [-2.91, 3.91, 33.7], [-4.2, 2.74, 31.35], [-2.76, 3.82, 29.02], [-4.14, 2.73, 26.65], [-1.33, 3.43, 35.87], [-0.07, 4.61, 33.7], [-1.35, 3.44, 31.35], [-10.63, 4.55, 28.98], [-1.37, 3.38, 26.69], [-7.72, 9.7, 35.87], [-6.46, 0.43, 33.7], [-7.75, 9.7, 31.35], [-6.41, 0.27, 28.91], [-7.74, 9.6, 26.59], [-4.88, 10.4, 35.87], [-3.62, 1.12, 33.7], [-4.91, 10.4, 31.35], [-3.75, 1.16, 29.06], [-4.82, 10.24, 26.71], [-2.04, 0.65, 35.87], [-0.78, 1.82, 33.7], [-2.06, 0.65, 31.35], [-0.6, 1.85, 28.98], [-2.06, 0.62, 27.09], [-10.56, 9.0, 35.87], [-9.31, 10.18, 33.7], [-10.59, 9.01, 31.35], [-9.24, 10.34, 28.91], [-10.5, 9.16, 26.84]], "relaxed_positions_A": [[-4.07, 1.24, 7.49], [-1.26, 1.23, 7.49], [-5.32, 9.51, 7.55], [-5.33, 4.18, 7.33], [-5.33, 0.57, 8.04], [-2.66, 2.31, 8.55], [-5.33, 7.88, 8.71], [-5.33, 4.44, 8.77], [-5.33, 0.65, 9.57], [-5.33, 5.96, 9.2], [-1.29, 3.84, 9.5], [-4.03, 3.84, 9.5], [-1.4, 8.65, 10.11], [-3.93, 8.66, 10.11], [-2.67, 6.53, 10.16], [-2.67, 1.14, 10.27], [-2.66, 7.94, 10.69], [-5.33, 9.95, 11.25], [-2.66, 4.65, 11.07], [-2.66, 1.43, 11.75], [-2.67, 8.18, 12.18], [-2.67, 2.89, 12.15], [-3.93, 0.75, 12.37], [-1.4, 0.75, 12.37], [-4.05, 5.57, 12.61], [-1.28, 5.57, 12.61], [-5.33, 3.45, 12.76], [-5.33, 8.59, 12.83], [-5.33, 4.89, 13.23], [-2.66, 6.86, 13.77], [-5.33, 1.64, 13.77], [-5.33, 8.83, 14.32], [-5.33, 5.13, 14.72], [-5.33, 10.27, 14.79], [-1.27, 8.14, 14.91], [-4.06, 8.14, 14.91], [-1.39, 2.56, 15.22], [-3.94, 2.56, 15.22], [-2.66, 0.43, 15.34], [-2.66, 5.57, 15.41], [-2.66, 1.87, 15.81], [-5.33, 3.84, 16.35], [-2.66, 9.06, 16.35], [-2.66, 5.81, 16.9], [-2.66, 2.11, 17.3], [-2.66, 7.25, 17.37], [-3.94, 5.12, 17.49], [-1.39, 5.12, 17.49], [-4.06, 9.98, 17.8], [-1.27, 9.98, 17.8], [-5.33, 7.86, 17.92], [-5.33, 2.55, 17.99], [-5.33, 9.29, 18.39], [-2.66, 0.82, 18.93], [-5.33, 6.04, 18.93], [-5.33, 2.79, 19.48], [-5.33, 9.52, 19.88], [-5.35, 4.23, 19.95], [-1.26, 2.08, 20.08], [-4.05, 2.1, 20.08], [-1.42, 6.89, 20.46], [-3.98, 6.86, 20.53], [-2.67, 4.74, 20.54], [-2.66, 9.94, 20.5], [-2.68, 6.16, 21.07], [-5.44, 8.27, 21.55], [-2.61, 2.94, 21.55], [-2.79, 10.06, 22.0], [-2.61, 6.27, 22.58], [-2.62, 1.09, 22.52], [-4.1, 9.52, 22.53], [-1.6, 9.33, 22.69], [-3.94, 3.74, 23.11], [-1.12, 3.7, 23.1], [-5.31, 1.65, 23.22], [-5.36, 7.08, 23.33], [-5.27, 3.11, 23.56], [-2.42, 5.04, 24.31], [-6.76, 0.5, 24.29], [-4.83, 7.52, 24.66], [-5.43, 3.32, 25.12], [-5.72, 8.61, 25.39], [-0.88, 7.8, 25.55], [-3.38, 7.92, 24.8], [-9.4, 1.24, 7.49], [-6.59, 1.23, 7.49], [-10.65, 9.51, 7.55], [-0.0, 4.18, 7.33], [-10.66, 0.57, 8.04], [-7.99, 2.31, 8.55], [-10.65, 7.88, 8.71], [-10.66, 4.44, 8.77], [-0.0, 0.65, 9.57], [-0.0, 5.96, 9.2], [-6.62, 3.84, 9.5], [-9.36, 3.84, 9.5], [-6.73, 8.65, 10.11], [-9.26, 8.66, 10.11], [-8.0, 6.53, 10.16], [-8.0, 1.14, 10.27], [-7.99, 7.94, 10.69], [-10.66, 9.95, 11.25], [-7.99, 4.65, 11.07], [-7.99, 1.43, 11.75], [-7.99, 8.18, 12.18], [-8.0, 2.89, 12.15], [-9.26, 0.75, 12.37], [-6.73, 0.75, 12.37], [-9.38, 5.57, 12.61], [-6.61, 5.57, 12.61], [-0.0, 3.45, 12.76], [0.0, 8.59, 12.83], [0.0, 4.89, 13.23], [-7.99, 6.86, 13.77], [0.0, 1.64, 13.77], [0.0, 8.83, 14.32], [0.0, 5.13, 14.72], [0.0, 10.27, 14.79], [-6.6, 8.14, 14.91], [-9.39, 8.14, 14.91], [-6.72, 2.56, 15.22], [-9.27, 2.56, 15.22], [-7.99, 0.43, 15.34], [-7.99, 5.57, 15.41], [-7.99, 1.87, 15.81], [0.0, 3.84, 16.35], [-7.99, 9.06, 16.35], [-7.99, 5.81, 16.9], [-7.99, 2.11, 17.3], [-7.99, 7.25, 17.37], [-9.27, 5.12, 17.49], [-6.72, 5.12, 17.49], [-9.39, 9.98, 17.8], [-6.6, 9.98, 17.8], [0.0, 7.86, 17.92], [0.0, 2.55, 17.99], [0.0, 9.29, 18.39], [-7.99, 0.82, 18.93], [0.0, 6.04, 18.93], [0.0, 2.79, 19.48], [-0.01, 9.53, 19.88], [-0.01, 4.23, 19.96], [-6.6, 2.08, 20.07], [-9.38, 2.1, 20.07], [-6.75, 6.94, 20.4], [-9.32, 6.93, 20.44], [-8.03, 4.8, 20.49], [-7.99, 9.9, 20.46], [-8.03, 6.24, 20.99], [-0.14, 8.29, 21.55], [-7.97, 2.99, 21.49], [-8.13, 10.08, 21.95], [-7.99, 6.41, 22.49], [-8.0, 1.11, 22.43], [-9.39, 9.47, 22.52], [-6.9, 9.41, 22.66], [-9.25, 3.68, 23.11], [-6.45, 3.84, 22.87], [-10.58, 1.51, 23.45], [-10.51, 7.09, 23.32], [-10.51, 2.99, 23.67], [-7.65, 5.21, 24.16], [-1.64, 0.51, 24.55], [-10.27, 7.33, 24.76], [-10.48, 3.23, 25.27], [-9.16, 8.28, 25.32], [-5.0, 6.25, 25.64], [-9.95, 5.96, 25.49], [-8.48, 6.88, 35.86], [-7.22, 8.06, 33.69], [-8.51, 6.89, 31.34], [-7.37, 8.18, 29.11], [-8.5, 6.91, 26.88], [-5.64, 7.58, 35.86], [-4.38, 8.75, 33.69], [-5.67, 7.58, 31.34], [-4.27, 8.78, 28.97], [-5.82, 7.45, 27.14], [-2.8, 8.28, 35.86], [-1.54, 9.45, 33.69], [-2.82, 8.28, 31.34], [-1.5, 9.37, 29.1], [-2.64, 8.36, 26.64], [-9.19, 4.1, 35.86], [-7.93, 5.27, 33.69], [-9.22, 4.1, 31.34], [-7.84, 5.3, 28.96], [-9.14, 4.21, 26.64], [-6.35, 4.79, 35.86], [-5.09, 5.97, 33.69], [-6.38, 4.8, 31.34], [-5.11, 5.88, 29.18], [-6.34, 4.73, 26.62], [-3.51, 5.49, 35.86], [-2.25, 6.66, 33.69], [-3.54, 5.49, 31.34], [-2.35, 6.68, 29.06], [-3.58, 5.43, 26.95], [-0.67, 6.19, 35.86], [-10.07, 7.36, 33.69], [-0.69, 6.19, 31.34], [-10.08, 7.41, 29.05], [-0.78, 6.2, 26.96], [-9.9, 1.31, 35.86], [-8.65, 2.49, 33.69], [-9.93, 1.32, 31.34], [-8.57, 2.57, 28.87], [-9.88, 1.49, 26.58], [-7.06, 2.01, 35.86], [-5.8, 3.18, 33.69], [-7.09, 2.01, 31.34], [-5.7, 3.21, 28.93], [-6.96, 1.96, 26.74], [-4.22, 2.7, 35.86], [-2.96, 3.88, 33.69], [-4.25, 2.71, 31.34], [-2.83, 3.8, 28.98], [-4.14, 2.61, 26.64], [-1.38, 3.4, 35.86], [-0.12, 4.57, 33.69], [-1.4, 3.4, 31.34], [-10.65, 4.56, 28.96], [-1.4, 3.38, 26.68], [-7.77, 9.67, 35.86], [-6.51, 0.4, 33.69], [-7.8, 9.67, 31.34], [-6.49, 0.34, 28.94], [-7.78, 9.68, 26.68], [-4.93, 10.37, 35.86], [-3.67, 1.09, 33.69], [-4.96, 10.37, 31.34], [-3.77, 1.15, 29.06], [-4.84, 10.26, 26.74], [-2.09, 0.62, 35.86], [-0.83, 1.79, 33.69], [-2.11, 0.62, 31.34], [-0.67, 1.83, 29.01], [-2.08, 0.65, 27.12], [-10.61, 8.97, 35.86], [-9.36, 10.15, 33.69], [-10.64, 8.98, 31.34], [-9.32, 10.31, 28.9], [-10.59, 9.14, 26.84]], "largest_force_eV_per_A": 0.049}, "notes_on_the_results": {"warnings": ["The joined cell has rearranged, moving an atom of In in InPO₄ by 1.8 Å, and another search could end elsewhere.", "Alone, the slab of InPO₄ has rearranged, moving an atom of O by 1.3 Å. Its bare levels are that slab's, and the work is measured against it."]}, "run_times": ["structure search with the learned potential PET-MAD and D3 (243 atoms): 1,156 s on 16 vCPUs (AMD EPYC).", "r²SCAN+rVV10 potentials and edges of a bulk crystal in our DFT code (12 atoms): 8 s on 16 vCPUs (AMD EPYC).", "HSE06 band edges of a bulk crystal in our DFT code (12 atoms): 18 s on 16 vCPUs (AMD EPYC).", "r²SCAN+rVV10 relaxation of a slab in our DFT code, 3 runs (75 to 243 atoms): 78 to 1,363 s each on 16 vCPUs (AMD EPYC, Intel Xeon).", "r²SCAN+rVV10 single point of a slab in our DFT code (243 atoms): 353 s on 60 vCPUs (Intel Xeon).", "r²SCAN+rVV10 single point of a slab in our DFT code, 2 runs (75 to 168 atoms): 169 to 222 s each on 16 vCPUs (Intel Xeon)."]}